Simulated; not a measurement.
{"series": "Paramagnetic pairs with Y on a site of Zr in Hf₀.₅Zr₀.₅O₂ in hafnia's polar orthorhombic form, with Hf and Zr in alternate (001) planes, at the charge -1", "what_changes": "its partner (a small v is a vacancy)", "about": "These values are gathered from the members' own records, and the series may have further members that aren't given here. A pair of members is compared in the methods that have both. The methods disagree on it if two put it in opposite orders, each by more than any stated margin, and it's otherwise too close to tell if one is within that margin. Signs are counted likewise. A percentage is null where the mean size is within the margin. Agreement between methods doesn't show that they're right.", "quantities": [{"quantity": "the principal hyperfine coupling of ¹⁷⁷Hf, for the shell and along the axis where it's largest in HSE06, in MHz", "methods_and_checks": ["These are calculated by DFT in VASP, in HSE06, a dielectric-dependent PBE0, r²SCAN and PBEsol, all at HSE06's static structure, with no spin–orbit coupling. Even in the hybrids, a small isotropic part can be off by tens of per cent or more for that reason, as each record's tests on radicals show. Each cell has one k-point. For the same spin density a coupling goes as 1/S. Against measured couplings, HSE06's median error in size was 7% for nuclei other than transition-metal guests' own, which passed our check, and 39% for those, which missed it: d³ and d⁵ ions were too small, and the d⁷ and d⁸ ions of Co, Ni and Cu too large."], "members": [{"member": "Al_Hf, S = 1/2", "note": "a small coupling of Zr is rough; never the lowest charge", "HSE06": -12.9, "DD-PBE0": -12.6, "r²SCAN": -13.2, "PBEsol": -11.7}, {"member": "Al_Zr, S = 1/2", "note": "a small coupling of Zr is rough; never the lowest charge", "HSE06": -10.3, "DD-PBE0": -9.71, "r²SCAN": -10.1, "PBEsol": -8.27}, {"member": "F_O, S = 1/2", "note": "on site 1 of O's 4 kinds (1 Hf and 2 Zr at a mean 2.11 Å in the crystal); a small coupling of Zr is rough; the PAW file's error in its metal's a is large; never the lowest charge", "HSE06": 26.7, "DD-PBE0": 27.0, "r²SCAN": 23.0, "PBEsol": 25.7}, {"member": "Ga_Hf, S = 1/2", "note": "a small coupling of Zr is rough; never the lowest charge", "HSE06": -16.3, "DD-PBE0": -15.9, "r²SCAN": -16.1, "PBEsol": -13.5}, {"member": "H_i, S = 1/2", "note": "a small coupling of Zr is rough; the PAW file's error in its metal's a is large; never the lowest charge", "HSE06": -10.6, "DD-PBE0": -10.3, "r²SCAN": -13.6, "PBEsol": -7.85}, {"member": "La_Hf, S = 1/2", "note": "a small coupling of Zr is rough; never the lowest charge", "HSE06": -24.8, "DD-PBE0": -23.6, "r²SCAN": -23.0, "PBEsol": -18.3}, {"member": "La_Zr, S = 1/2", "note": "a small coupling of Zr is rough; never the lowest charge", "HSE06": 27.8, "DD-PBE0": 28.0, "r²SCAN": 26.2, "PBEsol": 23.6}, {"member": "Sc_Hf, S = 1/2", "note": "a small coupling of Zr is rough; never the lowest charge", "HSE06": -20.6, "DD-PBE0": -19.9, "r²SCAN": -19.8, "PBEsol": -15.7}, {"member": "Ta_Hf, S = 1/2", "note": "a small coupling of Zr is rough; the PAW file's error in its metal's a is large", "HSE06": 4.02, "DD-PBE0": 4.05, "r²SCAN": 3.85, "PBEsol": 3.75}, {"member": "W_Hf, S = 1", "note": "a small coupling of Zr is rough; the PAW file's error in its metal's a is large", "HSE06": 6.25, "DD-PBE0": 6.4, "r²SCAN": 6.19, "PBEsol": 7.29}, {"member": "Y_Hf, S = 1/2", "note": "a small coupling of Zr is rough; never the lowest charge", "HSE06": -22.0, "DD-PBE0": -21.0, "r²SCAN": -20.4, "PBEsol": -16.0}, {"member": "Y_Zr, S = 1/2", "note": "a small coupling of Zr is rough; never the lowest charge", "HSE06": -21.2, "DD-PBE0": -20.1, "r²SCAN": -20.1, "PBEsol": -15.3}], "agreement": {"margin": 1.0, "all methods": {"on_each_member's_sign": {"agree": 12, "disagree": 0}, "on_each_pair's_order": {"agree": 60, "disagree": 1, "too_close_to_tell": 5}}, "DD-PBE0 against HSE06": {"on_each_member's_sign": {"agree": 12, "disagree": 0}, "on_each_pair's_order": {"agree": 62, "disagree": 0, "too_close_to_tell": 4}, "mean_difference": 0.523, "mean_absolute_difference_as_percent_of_the_mean_size": 3.1, "mean_absolute_difference_in_changes_between_members_as_percent_of_their_mean_size": 2.2}, "r²SCAN against HSE06": {"on_each_member's_sign": {"agree": 12, "disagree": 0}, "on_each_pair's_order": {"agree": 61, "disagree": 0, "too_close_to_tell": 5}, "mean_difference": -0.261, "mean_absolute_difference_as_percent_of_the_mean_size": 7.1, "mean_absolute_difference_in_changes_between_members_as_percent_of_their_mean_size": 9.4}, "PBEsol against HSE06": {"on_each_member's_sign": {"agree": 12, "disagree": 0}, "on_each_pair's_order": {"agree": 61, "disagree": 1, "too_close_to_tell": 4}, "mean_difference": 2.3, "mean_absolute_difference_as_percent_of_the_mean_size": 19.0, "mean_absolute_difference_in_changes_between_members_as_percent_of_their_mean_size": 18.4}}}, {"quantity": "the principal hyperfine coupling of ¹⁷O, for the shell and along the axis where it's largest in HSE06, in MHz", "methods_and_checks": ["These are calculated by DFT in VASP, in HSE06, a dielectric-dependent PBE0, r²SCAN and PBEsol, all at HSE06's static structure, with no spin–orbit coupling. Even in the hybrids, a small isotropic part can be off by tens of per cent or more for that reason, as each record's tests on radicals show. Each cell has one k-point. For the same spin density a coupling goes as 1/S. Against measured couplings, HSE06's median error in size was 7% for nuclei other than transition-metal guests' own, which passed our check, and 39% for those, which missed it: d³ and d⁵ ions were too small, and the d⁷ and d⁸ ions of Co, Ni and Cu too large."], "members": [{"member": "Al_Hf, S = 1/2", "note": "a small coupling of Zr is rough; never the lowest charge", "HSE06": -294.0, "DD-PBE0": -283.0, "r²SCAN": -318.0, "PBEsol": -211.0}, {"member": "Al_Zr, S = 1/2", "note": "a small coupling of Zr is rough; never the lowest charge", "HSE06": -277.0, "DD-PBE0": -266.0, "r²SCAN": -300.0, "PBEsol": -206.0}, {"member": "F_O, S = 1/2", "note": "on site 1 of O's 4 kinds (1 Hf and 2 Zr at a mean 2.11 Å in the crystal); a small coupling of Zr is rough; the PAW file's error in its metal's a is large; never the lowest charge", "HSE06": -14.9, "DD-PBE0": -14.8, "r²SCAN": -19.5, "PBEsol": -11.4}, {"member": "Ga_Hf, S = 1/2", "note": "a small coupling of Zr is rough; never the lowest charge", "HSE06": -295.0, "DD-PBE0": -283.0, "r²SCAN": -312.0, "PBEsol": -202.0}, {"member": "H_i, S = 1/2", "note": "a small coupling of Zr is rough; the PAW file's error in its metal's a is large; never the lowest charge", "HSE06": -106.0, "DD-PBE0": -106.0, "r²SCAN": -112.0, "PBEsol": -96.8}, {"member": "La_Hf, S = 1/2", "note": "a small coupling of Zr is rough; never the lowest charge", "HSE06": -233.0, "DD-PBE0": -224.0, "r²SCAN": -241.0, "PBEsol": -170.0}, {"member": "La_Zr, S = 1/2", "note": "a small coupling of Zr is rough; never the lowest charge", "HSE06": -238.0, "DD-PBE0": -229.0, "r²SCAN": -250.0, "PBEsol": -180.0}, {"member": "Sc_Hf, S = 1/2", "note": "a small coupling of Zr is rough; never the lowest charge", "HSE06": -280.0, "DD-PBE0": -269.0, "r²SCAN": -294.0, "PBEsol": -187.0}, {"member": "Ta_Hf, S = 1/2", "note": "a small coupling of Zr is rough; the PAW file's error in its metal's a is large", "HSE06": 8.31, "DD-PBE0": 7.96, "r²SCAN": 3.64, "PBEsol": 7.2}, {"member": "W_Hf, S = 1", "note": "a small coupling of Zr is rough; the PAW file's error in its metal's a is large", "HSE06": 6.89, "DD-PBE0": 6.71, "r²SCAN": 2.06, "PBEsol": 6.99}, {"member": "Y_Hf, S = 1/2", "note": "a small coupling of Zr is rough; never the lowest charge", "HSE06": -257.0, "DD-PBE0": -244.0, "r²SCAN": -260.0, "PBEsol": -170.0}, {"member": "Y_Zr, S = 1/2", "note": "a small coupling of Zr is rough; never the lowest charge", "HSE06": -262.0, "DD-PBE0": -249.0, "r²SCAN": -264.0, "PBEsol": -170.0}], "agreement": {"margin": 1.0, "all methods": {"on_each_member's_sign": {"agree": 12, "disagree": 0}, "on_each_pair's_order": {"agree": 57, "disagree": 4, "too_close_to_tell": 5}}, "DD-PBE0 against HSE06": {"on_each_member's_sign": {"agree": 12, "disagree": 0}, "on_each_pair's_order": {"agree": 65, "disagree": 0, "too_close_to_tell": 1}, "mean_difference": 7.38, "mean_absolute_difference_as_percent_of_the_mean_size": 3.9, "mean_absolute_difference_in_changes_between_members_as_percent_of_their_mean_size": 4.6}, "r²SCAN against HSE06": {"on_each_member's_sign": {"agree": 12, "disagree": 0}, "on_each_pair's_order": {"agree": 64, "disagree": 1, "too_close_to_tell": 1}, "mean_difference": -10.3, "mean_absolute_difference_as_percent_of_the_mean_size": 5.4, "mean_absolute_difference_in_changes_between_members_as_percent_of_their_mean_size": 6.5}, "PBEsol against HSE06": {"on_each_member's_sign": {"agree": 12, "disagree": 0}, "on_each_pair's_order": {"agree": 57, "disagree": 4, "too_close_to_tell": 5}, "mean_difference": 54.3, "mean_absolute_difference_as_percent_of_the_mean_size": 28.8, "mean_absolute_difference_in_changes_between_members_as_percent_of_their_mean_size": 33.4}}}, {"quantity": "the principal hyperfine coupling of ⁹¹Zr, for the shell and along the axis where it's largest in HSE06, in MHz", "methods_and_checks": ["These are calculated by DFT in VASP, in HSE06, a dielectric-dependent PBE0, r²SCAN and PBEsol, all at HSE06's static structure, with no spin–orbit coupling. Even in the hybrids, a small isotropic part can be off by tens of per cent or more for that reason, as each record's tests on radicals show. Each cell has one k-point. For the same spin density a coupling goes as 1/S. Against measured couplings, HSE06's median error in size was 7% for nuclei other than transition-metal guests' own, which passed our check, and 39% for those, which missed it: d³ and d⁵ ions were too small, and the d⁷ and d⁸ ions of Co, Ni and Cu too large."], "members": [{"member": "Al_Hf, S = 1/2", "note": "a small coupling of Zr is rough; never the lowest charge", "HSE06": 1.73, "DD-PBE0": 1.66, "r²SCAN": 1.66, "PBEsol": 1.78}, {"member": "Al_Zr, S = 1/2", "note": "a small coupling of Zr is rough; never the lowest charge", "HSE06": 5.0, "DD-PBE0": 5.33, "r²SCAN": 5.77, "PBEsol": 6.28}, {"member": "F_O, S = 1/2", "note": "on site 1 of O's 4 kinds (1 Hf and 2 Zr at a mean 2.11 Å in the crystal); a small coupling of Zr is rough; the PAW file's error in its metal's a is large; never the lowest charge", "HSE06": 115.0, "DD-PBE0": 116.0, "r²SCAN": 94.6, "PBEsol": 71.6}, {"member": "Ga_Hf, S = 1/2", "note": "a small coupling of Zr is rough; never the lowest charge", "HSE06": 2.34, "DD-PBE0": 2.15, "r²SCAN": 2.13, "PBEsol": 2.37}, {"member": "H_i, S = 1/2", "note": "a small coupling of Zr is rough; the PAW file's error in its metal's a is large; never the lowest charge", "HSE06": 63.2, "DD-PBE0": 70.2, "r²SCAN": 51.4, "PBEsol": 47.3}, {"member": "La_Hf, S = 1/2", "note": "a small coupling of Zr is rough; never the lowest charge", "HSE06": 6.41, "DD-PBE0": 5.59, "r²SCAN": 5.64, "PBEsol": 5.16}, {"member": "La_Zr, S = 1/2", "note": "a small coupling of Zr is rough; never the lowest charge", "HSE06": 4.81, "DD-PBE0": 4.72, "r²SCAN": 4.91, "PBEsol": 4.66}, {"member": "Sc_Hf, S = 1/2", "note": "a small coupling of Zr is rough; never the lowest charge", "HSE06": 2.56, "DD-PBE0": 2.47, "r²SCAN": 2.4, "PBEsol": 2.42}, {"member": "Ta_Hf, S = 1/2", "note": "a small coupling of Zr is rough; the PAW file's error in its metal's a is large", "HSE06": -9.89, "DD-PBE0": -10.2, "r²SCAN": -9.17, "PBEsol": -10.8}, {"member": "W_Hf, S = 1", "note": "a small coupling of Zr is rough; the PAW file's error in its metal's a is large", "HSE06": -7.11, "DD-PBE0": -7.52, "r²SCAN": -6.47, "PBEsol": -8.18}, {"member": "Y_Hf, S = 1/2", "note": "a small coupling of Zr is rough; never the lowest charge", "HSE06": 3.1, "DD-PBE0": 2.88, "r²SCAN": 2.86, "PBEsol": 2.75}, {"member": "Y_Zr, S = 1/2", "note": "a small coupling of Zr is rough; never the lowest charge", "HSE06": 3.09, "DD-PBE0": 2.81, "r²SCAN": 2.82, "PBEsol": 3.25}], "agreement": {"margin": 1.0, "all methods": {"on_each_member's_sign": {"agree": 12, "disagree": 0}, "on_each_pair's_order": {"agree": 54, "disagree": 1, "too_close_to_tell": 11}}, "DD-PBE0 against HSE06": {"on_each_member's_sign": {"agree": 12, "disagree": 0}, "on_each_pair's_order": {"agree": 55, "disagree": 0, "too_close_to_tell": 11}, "mean_difference": 0.488, "mean_absolute_difference_as_percent_of_the_mean_size": 4.8, "mean_absolute_difference_in_changes_between_members_as_percent_of_their_mean_size": 5.1}, "r²SCAN against HSE06": {"on_each_member's_sign": {"agree": 12, "disagree": 0}, "on_each_pair's_order": {"agree": 55, "disagree": 0, "too_close_to_tell": 11}, "mean_difference": -2.64, "mean_absolute_difference_as_percent_of_the_mean_size": 16.1, "mean_absolute_difference_in_changes_between_members_as_percent_of_their_mean_size": 17.4}, "PBEsol against HSE06": {"on_each_member's_sign": {"agree": 12, "disagree": 0}, "on_each_pair's_order": {"agree": 54, "disagree": 1, "too_close_to_tell": 11}, "mean_difference": -5.14, "mean_absolute_difference_as_percent_of_the_mean_size": 28.8, "mean_absolute_difference_in_changes_between_members_as_percent_of_their_mean_size": 31.7}}}]}